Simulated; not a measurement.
{"formula": "Cu15Ga", "space_group": "P4/mmm", "property": "plasma frequency and Fermi velocity", "method": {"name": "r²SCAN", "program": "The DFT code and BoltzTraP2 26.3.1", "known_error": "In our tests on 28 metals, its plasma frequencies missed the measured ones by 13% in the median and were mostly too high, most of all in the magnets Fe and FeSn, at 1.7 and 2.6 times the measured."}, "notes": ["BoltzTraP2 interpolated the bands from 1805 irreducible k-points. The sums over the Fermi surface are at 300 K, without spin–orbit coupling. The plasma frequency is Drude's, unscreened. All electrons are taken to have one mean free path λ, which isn't calculated. Correlations that make electrons heavier are left out."], "structure": {"cell": {"a": 3.6, "c": 14.342}, "sites": [["Cu", "1a", 0, 0, 0], ["Cu", "1b", 0, 0, 0.5], ["Cu", "1c", 0.5, 0.5, 0], ["Cu", "2g", 0, 0, 0.2474], ["Cu", "2h", 0.5, 0.5, 0.2463], ["Cu", "4i", 0, 0.5, 0.1235], ["Cu", "4i", 0, 0.5, 0.3713], ["Ga", "1d", 0.5, 0.5, 0.5]], "relaxed_in": "r²SCAN", "starting_structure": "a guess, made by putting other elements into another crystal's structure, and relaxing or resizing it with learned potentials"}, "values": {"plasma_frequency_eV": 7.83, "rms_fermi_velocity_1e5_m_per_s": 9.73, "resistivity_times_mean_free_path_1e-16_ohm_m2": 8.08, "lowest_plasma_frequency_eV": 7.79, "highest_plasma_frequency_eV": 7.85, "resistivity_times_mean_free_path_along_best_axis_1e-16_ohm_m2": 7.91, "resistivity_times_mean_free_path_along_worst_axis_1e-16_ohm_m2": 8.44}, "ground_state": {"method": "r²SCAN", "program": "dft", "energy_above_hull_meV_per_atom": 5, "magnetic_order": "none"}, "notes_on_the_results": {"notes": ["The plasma frequency is 7.85 eV in the ab plane and 7.79 along c, with a root mean square of 7.83. On their own k-mesh, these sums have 0.29 states per eV and atom at the Fermi level.", "The resistivity times λ is 7.91 × 10⁻¹⁶ Ω m² in the ab plane and 8.44 along c, with a harmonic mean of 8.08."]}, "run_times": {"this_property": ["r²SCAN single point with band energies, 13 runs (16 atoms, 256 k-points): from 17 s (bands at 300 k-points) to 75 s (bands at 367 k-points) on 16 vCPUs, summing to 10 min.", "BoltzTraP2, band interpolation and Boltzmann transport, 5 runs (16 atoms, 10 bands): from 22 s (56 irreducible k-points) to 58 s (1,805 irreducible k-points) on 4 vCPUs (AMD EPYC), summing to 2.9 min.", "Together these used 2.9 vCPU-hours."]}}